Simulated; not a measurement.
{"title": "Ordered monolayers of R–PO(OH)₂ (R = 1H,1H,2H,2H-perfluorohexyl) on bare Au(111)", "method": "Plane-wave PAW DFT in VASP 6.6.1, at 0 K with no vibrations. rev-vdW-DF2 relaxed the structures, and r²SCAN+rVV10, optB88-vdW and BEEF-vdW are single points on those. The three vdW-DFs use VASP's recommended PAW datasets at 500 eV, and r²SCAN+rVV10 harder ones at 600 eV. The single points have real-space projectors, a dipole correction and on a metal a finer mesh of k-points than the relaxations. Smearing is Gaussian, of 0.15 eV on a metal and otherwise 0.03, and energies are extrapolated to none. At each density, rigid molecules with extended chains were packed from random starts, the learned potential PET-MAD-S with D3 relaxed and varied the best of those, and DFT relaxed the lowest few. The free molecule is the lowest of up to four conformers, with its chain extended. A second search on the potential began from the lowest arrangements of the heads and their protons that it had found with ethyl tails.", "known_errors": "This kind of calculation missed our marks against measured monolayers, each of which was compared at its measured density, or else at the one with the lowest energy per molecule. For 33 layers the change of work function was off by 0.5 to 0.6 eV (69 to 87%, by the functional), mostly too negative, which is about as poor as guessing one value. Only 8 of those were measured from a clean face, and there rev-vdW-DF2 was off by 0.4 eV (56%). The tilts of 22 were off by 23° (109%), mostly too large. The thicknesses of 13 were off by 18%, and the densities of 18 by 19%, both mostly too small. The energies are unchecked. A second, harder search of 55 random layers found a packing over 0.1 eV lower for 3 of them, by up to 0.3 eV (16%). It moved their changes of work function, which depend strongly on the packing, by about 0.14 eV (12%) on average, and by up to 1.6 eV. Finer k-points moved 16 layers' energies by at most 0.02 eV (0.3% on average). The layer is a perfect crystal with at most three molecules in its cell, on a flat face. So small a cell can space the heads unevenly, which overstates a layer's crowding. A real layer has disordered chains, domains and pinholes, and may rebuild the face, as thiolates do on Cu, Ag and Au by binding adatoms. The search started from the stated form of the head, with acidic protons free to move, so another form may be lower. No barrier to forming the layer, or to its falling apart, was calculated. The energies leave out the entropy that a gas loses on binding, and any solvent, so they don't by themselves say which density forms. ", "face": {"name": "bare Au(111)", "made": "The slab was cut from the bulk crystal, with 4 atomic layers. The lowest 2 are held at the bulk's places. It keeps the lattice constants of r²SCAN+rVV10, and was relaxed again in each layer's own cell.", "caveat": "The slab lacks the real face's herringbone reconstruction."}, "molecule": {"formula": "C₆H₆F₉O₃P", "smiles": "OP(=O)(O)CCC(F)(F)C(F)(F)C(F)(F)C(F)(F)F", "R": "1H,1H,2H,2H-perfluorohexyl"}, "equation": "R–PO(OH)₂ → RPO₃H* + ½ H₂", "notation": "* marks what is on the face, and a negative energy is downhill from the clean face and the gas. A tilt is from the face's normal, and the thickness runs from the clean face's highest atom to each molecule's highest, both other than H, and is averaged over the cell's molecules. The change of work function is that of the vacuum level over the face, against that under the slab.", "layers": [{"molecules_per_nm²": 3.43, "area_per_molecule_Å²": 29.1, "molecules_in_the_cell": 1, "k_points": "7×8", "energy_of_the_equation_per_molecule_eV": {"rev-vdW-DF2": -0.79, "r²SCAN+rVV10": -1.05, "optB88-vdW": -1.16, "BEEF-vdW": -0.46}, "energy_per_area_in_rev-vdW-DF2_eV_per_nm²": -2.7, "change_of_work_function_eV": {"rev-vdW-DF2": 0.77, "r²SCAN+rVV10": 0.92, "optB88-vdW": 0.84, "BEEF-vdW": 1.03}, "work_function_of_the_clean_slab_eV": {"rev-vdW-DF2": 5.46, "r²SCAN+rVV10": 5.26, "optB88-vdW": 5.47, "BEEF-vdW": 5.35}, "tilt_of_each_tail_degrees": [41], "thickness_Å": 10.5, "gauche_bonds_within_the_cell's_tails": 0, "each_molecule's_bonds_to_the_face_Å": ["O–Au 2.28, O–Au 2.34"], "packings_relaxed_with_the_potential": 225, "DFT's_other_packings_above_it_eV_per_molecule": [0.03, 0.18]}, {"molecules_per_nm²": 2.75, "area_per_molecule_Å²": 36.4, "molecules_in_the_cell": 1, "k_points": "6×9", "energy_of_the_equation_per_molecule_eV": {"rev-vdW-DF2": -0.79, "r²SCAN+rVV10": -1.02, "optB88-vdW": -1.12, "BEEF-vdW": -0.47}, "energy_per_area_in_rev-vdW-DF2_eV_per_nm²": -2.2, "change_of_work_function_eV": {"rev-vdW-DF2": 0.74, "r²SCAN+rVV10": 0.87, "optB88-vdW": 0.8, "BEEF-vdW": 0.95}, "work_function_of_the_clean_slab_eV": {"rev-vdW-DF2": 5.48, "r²SCAN+rVV10": 5.28, "optB88-vdW": 5.49, "BEEF-vdW": 5.37}, "tilt_of_each_tail_degrees": [55], "thickness_Å": 9.2, "gauche_bonds_within_the_cell's_tails": 0, "each_molecule's_bonds_to_the_face_Å": ["O–Au 2.27, O–Au 2.33"], "packings_relaxed_with_the_potential": 234, "DFT's_other_packings_above_it_eV_per_molecule": [0.0, 0.14]}, {"molecules_per_nm²": 2.29, "area_per_molecule_Å²": 43.7, "molecules_in_the_cell": 1, "k_points": "5×8", "energy_of_the_equation_per_molecule_eV": {"rev-vdW-DF2": -0.8, "r²SCAN+rVV10": -1.05, "optB88-vdW": -1.14, "BEEF-vdW": -0.47}, "energy_per_area_in_rev-vdW-DF2_eV_per_nm²": -1.8, "change_of_work_function_eV": {"rev-vdW-DF2": 0.65, "r²SCAN+rVV10": 0.76, "optB88-vdW": 0.73, "BEEF-vdW": 0.82}, "work_function_of_the_clean_slab_eV": {"rev-vdW-DF2": 5.48, "r²SCAN+rVV10": 5.29, "optB88-vdW": 5.5, "BEEF-vdW": 5.38}, "tilt_of_each_tail_degrees": [68], "thickness_Å": 7.8, "gauche_bonds_within_the_cell's_tails": 0, "each_molecule's_bonds_to_the_face_Å": ["O–Au 2.23, O–Au 2.32"], "packings_relaxed_with_the_potential": 238, "DFT's_other_packings_above_it_eV_per_molecule": [0.02, 0.15]}], "between_the_densities": {"molecules_per_nm²_with_the_lowest_energy_per_molecule": {"rev-vdW-DF2": 2.29, "r²SCAN+rVV10": 3.43, "optB88-vdW": 3.43, "BEEF-vdW": 2.75}, "one_density_is_within_0.05_eV_of_the_lowest_in_every_method": true, "energy_of_each_added_molecule_eV": {"from 2.29 to 2.75 per nm²": {"rev-vdW-DF2": -0.7, "r²SCAN+rVV10": -0.9, "optB88-vdW": -1.0, "BEEF-vdW": -0.5}, "from 2.75 to 3.43 per nm²": {"rev-vdW-DF2": -0.8, "r²SCAN+rVV10": -1.2, "optB88-vdW": -1.3, "BEEF-vdW": -0.4}}, "note": "An added molecule's energy is a small difference between two layers, which magnifies their errors several times."}, "structure_of_one_layer": {"molecules_per_nm²": 3.43, "cell_Å": [[-2.899, 5.022, 0.0], [-4.349, -2.511, 0.0], [0.0, 0.0, 36.0]], "atoms_Å": ["Au -2.90 1.67 1.00 held", "Au -1.45 0.84 3.37 held", "Au -0.00 -0.02 5.78", "Au -5.78 1.66 8.13", "Au -1.45 -0.84 1.00 held", "Au -2.90 3.35 3.37 held", "Au -1.44 2.52 5.74", "Au -4.33 -0.82 8.10", "Au -4.35 -0.84 1.00 held", "Au -2.90 -1.67 3.37 held", "Au -4.36 2.52 5.76", "Au -2.87 1.67 8.09", "Au -5.80 1.67 1.00 held", "Au -4.35 0.84 3.37 held", "Au -2.89 -0.00 5.73", "Au -1.44 -0.80 8.15", "O -5.50 1.59 10.45", "P -4.57 2.69 11.00", "O -4.71 4.09 10.40", "O -3.06 2.16 10.82", "C -4.84 2.78 12.78", "C -6.11 3.56 13.16", "C -6.43 3.27 14.62", "F -6.86 1.95 14.74", "F -5.30 3.39 15.39", "C -7.53 4.17 15.24", "F -7.14 5.48 15.07", "F -8.69 3.98 14.51", "C -7.84 3.96 16.76", "F -8.26 2.68 16.95", "F -6.70 4.17 17.48", "C -8.93 4.90 17.37", "F -9.14 4.52 18.65", "F -8.52 6.19 17.37", "F -10.10 4.80 16.70", "H -2.37 2.90 10.80", "H -4.89 1.74 13.14", "H -3.95 3.24 13.24", "H -5.95 4.64 13.02", "H -6.98 3.26 12.55"]}, "run_times": ["rev-vdW-DF2 relaxation of a molecule in VASP, with the learned potential PET-MAD-S choosing the steps, 4 runs (25 atoms): 534 to 1,368 s each on 32 vCPUs (AMD EPYC, Intel Xeon).", "single points of a molecule in VASP, in rev-vdW-DF2, optB88-vdW, BEEF-vdW (25 atoms): 725 s on 32 vCPUs (AMD EPYC).", "single points of a molecule in VASP, in r²SCAN+rVV10 (25 atoms): 370 s on 32 vCPUs (AMD EPYC).", "rev-vdW-DF2 relaxation of a molecule in VASP, with the learned potential PET-MAD-S choosing the steps (2 atoms): 160 s on 8 vCPUs (AMD EPYC).", "single points of a molecule in VASP, in rev-vdW-DF2, optB88-vdW, BEEF-vdW (2 atoms): 206 s on 8 vCPUs (AMD EPYC).", "single points of a molecule in VASP, in r²SCAN+rVV10 (2 atoms): 183 s on 8 vCPUs (AMD EPYC).", "search over packings with the learned potential PET-MAD-S and D3, 18 runs (28 to 48 atoms): 146 to 421 s each on 16 vCPUs (AMD EPYC, Intel Xeon).", "rev-vdW-DF2 relaxation in VASP, with the learned potential PET-MAD-S choosing the steps, 16 runs (16 to 48 atoms): 350 to 3,792 s each on 16 vCPUs (AMD EPYC, Intel Xeon).", "single points in VASP, in rev-vdW-DF2, optB88-vdW, BEEF-vdW, 8 runs (16 to 48 atoms): 1,297 to 3,754 s each on 16 vCPUs (AMD EPYC).", "single points in VASP, in r²SCAN+rVV10, 6 runs (16 to 48 atoms): 1,209 to 5,170 s each on 32 vCPUs (AMD EPYC, Intel Xeon).", "single points in VASP, in rev-vdW-DF2, with spin, 3 runs (40 to 48 atoms): 520 to 997 s each on 16 vCPUs (AMD EPYC, Intel Xeon)."]}